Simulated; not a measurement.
{"material": "P2₁/m HfS₃(001) on P-3m1 CaCd₂P₂(0001)", "family": "junctions of semiconductors and insulators", "design": {"substrate": "CaCd2P2", "film": "HfS3", "fit": 1}, "method": "One abrupt interface between two stoichiometric slabs in vacuum, at 0 K, with the film strained to the substrate. Indices are on the axes of each space group's standard setting. Each crystal was relaxed beforehand in r²SCAN+rVV10 in VASP. The learned potential PET-MAD ranked its faces and endings, and with D3 chose the arrangement, and but for magnetic metals and some other magnets set the film's thinning and inner displacements and each slab's far face, which DFT holds as they are. r²SCAN+rVV10 in our DFT code (PAW, 480 eV, dipole correction) relaxed up to 6 Å on each side of the interface, and the same atoms of each slab alone, for up to three pairs of endings. The values are those of the pair with the highest work of separation less the cost of its two cuts, which is the potential's less what the bare slabs gain in DFT. Band edges are those of the unstrained bulk crystals in HSE06, plus any spin–orbit shift from r²SCAN in VASP, lined up by the atoms' potentials in each slab's middle, and followed to the interface along any field there.", "check_against_measurements": {"summary": "The valence offsets were compared with published measurements on 103 pairs, whatever face was measured, and the conduction offsets on 40, many of them derived from measured gaps. They were 0.91 and 0.93 eV off (root mean square). Half of the valence offsets were within 0.38 eV, but 19 missed by over 1 eV, and the worst by 3.9 eV. Sorted afterwards, those with a face that is said to be made neutral by a partly filled plane, or with a warning of a field, did no better than predicting no change, and those with a gap of over 6 eV were about 1.2 eV off. The work and the dipole are unchecked. About a fifth of the library was added after this comparison: most of its magnets, ordered alloys and semimetals, every crystal of over 24 atoms, and those with Pr, Nd or a noble gas.", "properties": {"valence offset": {"bar": "missed, with a mean error in a change of 0.92 eV, against a bar of 0.35 and 1.76 for predicting no change", "least_change_taken_as_resolved": "0.95 eV"}, "conduction offset": {"bar": "missed, with a mean error in a change of 0.70 eV, against a bar of 0.35 and 1.42 for predicting no change", "least_change_taken_as_resolved": "0.95 eV"}}}, "warnings": ["Nothing tests how far the two crystals would react in time, or whether this interface could be grown. Other faces, endings or oxygen contents can give very different values."], "caution": "Some of these results are doubtful; see the notes after them.", "substrate": {"formula": "CaCd2P2", "space_group": "P-3m1", "lattice_lengths_A": [4.277, 4.277, 7.011], "face": "(0001)", "cells_in_the_ending": 1, "outer_planes_before_relaxing": "Cd, P at 0.9 Å, Ca at 2.5 Å", "on_the_relaxed_bare_face": "each element's outermost atom lies at a depth of 0.0 Å for Cd, 0.6 Å for P and 2.3 Å for Ca", "hse06_gap_eV": 1.62, "r2scan_rvv10_gap_without_spin_orbit_coupling_eV": 1.33, "spin_orbit_coupling_included": true, "bare_ionisation_energy_eV": 4.38, "bare_electron_affinity_eV": 2.76}, "film": {"formula": "HfS3", "space_group": "P2_1/m", "lattice_lengths_A": [5.096, 3.591, 8.996], "face": "(001)", "cells_in_the_ending": 1, "outer_planes_before_relaxing": "S₂, Hf at 1.6 Å, S at 2.5 Å", "on_the_relaxed_bare_face": "each element's outermost atom lies at a depth of 0.0 Å for S and 1.5 Å for Hf", "note": "The lattice lengths are the unstrained crystal's, and the bare levels the strained film's.", "hse06_gap_eV": 1.94, "r2scan_rvv10_gap_without_spin_orbit_coupling_eV": 1.41, "spin_orbit_coupling_included": true, "bare_ionisation_energy_eV": 6.66, "bare_electron_affinity_eV": 4.73}, "fit": "4 cells of HfS₃(001) on 5 of CaCd₂P₂(0001), with [010] along [1-100], in 79.2 Å² and 196 atoms; the film is strained by +4.9% and +3.2% in the plane and −2.0% along its normal", "values": {"valence_offset_eV": -1.89, "conduction_offset_eV": -1.57, "work_of_separation_J_per_m2": 0.42, "shortest_distance_across_A": 2.9, "interface_dipole_eV": 0.39, "alignment": "staggered (type II), with the lower conduction edge in HfS₃ and the higher valence edge in CaCd₂P₂"}, "standard_errors": {"valence_offset_eV": 0.2, "conduction_offset_eV": 0.2, "interface_dipole_eV": 0.2}, "definitions": {"valence_offset_eV": "The film's valence edge less the substrate's.", "conduction_offset_eV": "The film's conduction edge less the substrate's.", "work_of_separation_J_per_m2": "The energy to part the interface into two relaxed slabs, with the film still strained.", "shortest_distance_across_A": "The shortest distance between an atom of the substrate and one of the film.", "interface_dipole_eV": "How far joining raises the film's levels against the substrate's, from where a common vacuum level puts them.", "standard_errors": "Rough allowances for tied endings, a field in a slab, charge in r²SCAN's bands or a semimetal's gap on the k-mesh. They aren't statistical, and leave out the method's own error."}, "search": ["the learned potential PET-MAD, with D3's dispersion, relaxed 32 placings, and has a work of separation of 0.61 J/m² for this one", "CaCd₂P₂ ends, before relaxing and in one cell of its face, in Cd, P at 0.9 Å, Ca at 2.5 Å", "HfS₃ ends, before relaxing and in one cell of its face, in S₂, Hf at 1.6 Å, S at 2.5 Å"], "other_endings": [], "bonding": "shortest distance across 2.90 Å (S–Cd, the film's atom first); contacts within 1.17 times their covalent radii and 0.7 Å of both atoms' shortest: S–Cd 2.5 per nm² at 2.90–2.91 Å", "structure": {"cell_A": [[0.0, 7.409, 0.0], [-10.693, -3.704, 0.0], [0.0, 0.0, 64.8]], "symbols": "Cd P Ca P Cd Cd P Ca P Cd Cd P Ca P Cd Cd P Ca P Cd Cd P Ca P Cd Cd P Ca P Cd Cd P Ca P Cd Cd P Ca P Cd Cd P Ca P Cd Cd P Ca P Cd Cd P Ca P Cd Cd P Ca P Cd Cd P Ca P Cd Cd P Ca P Cd Cd P Ca P Cd Cd P Ca P Cd Cd P Ca P Cd Cd P Ca P Cd Cd P Ca P Cd Cd P Ca P Cd S S Hf S S Hf S S S S Hf S S Hf S S S S Hf S S Hf S S S S Hf S S Hf S S S S Hf S S Hf S S S S Hf S S Hf S S S S Hf S S Hf S S S S Hf S S Hf S S S S Hf S S Hf S S S S Hf S S Hf S S S S Hf S S Hf S S S S Hf S S Hf S S", "substrate_atoms": 100, "positions_from_the_learned_potential_A": [[-6.42, 1.24, 6.56], [-8.56, 2.47, 7.1], [-8.55, 0.0, 8.88], [-6.42, 1.24, 10.54], [-8.55, 2.47, 11.38], [-6.42, 1.23, 13.31], [-8.55, 2.47, 14.17], [-8.55, -0.0, 15.85], [-6.42, 1.23, 17.53], [-8.55, 2.47, 18.39], [-6.42, 1.23, 20.32], [-8.55, 2.47, 21.18], [-8.55, -0.0, 22.86], [-6.42, 1.23, 24.54], [-8.55, 2.47, 25.4], [-6.42, 1.23, 27.33], [-8.55, 2.47, 28.13], [-8.55, 0.0, 29.89], [-6.42, 1.25, 31.56], [-8.56, 2.47, 32.28], [-2.14, 1.24, 6.56], [-4.28, 2.47, 7.1], [-4.28, 0.0, 8.88], [-2.14, 1.24, 10.54], [-4.28, 2.47, 11.38], [-2.14, 1.23, 13.31], [-4.28, 2.47, 14.17], [-4.28, -0.0, 15.85], [-2.14, 1.23, 17.53], [-4.28, 2.47, 18.39], [-2.14, 1.23, 20.32], [-4.28, 2.47, 21.18], [-4.28, -0.0, 22.86], [-2.14, 1.23, 24.54], [-4.28, 2.47, 25.4], [-2.14, 1.23, 27.33], [-4.28, 2.47, 28.13], [-4.29, -0.0, 29.87], [-2.14, 1.21, 31.5], [-4.25, 2.47, 32.22], [-4.28, 4.94, 6.56], [-6.42, -1.23, 7.1], [-6.42, 3.71, 8.88], [-4.28, 4.94, 10.54], [-6.42, -1.23, 11.38], [-4.28, 4.94, 13.31], [-6.42, -1.23, 14.17], [-6.42, 3.7, 15.85], [-4.28, 4.94, 17.53], [-6.42, -1.23, 18.39], [-4.28, 4.94, 20.32], [-6.42, -1.23, 21.18], [-6.42, 3.7, 22.86], [-4.28, 4.94, 24.54], [-6.42, -1.23, 25.4], [-4.28, 4.94, 27.33], [-6.42, -1.24, 28.13], [-6.42, 3.71, 29.89], [-4.28, 4.94, 31.51], [-6.41, -1.23, 32.28], [-8.56, -2.47, 6.56], [-0.0, 2.47, 7.1], [-10.69, -3.7, 8.88], [-8.55, -2.47, 10.54], [-10.69, -1.23, 11.38], [-8.55, -2.47, 13.31], [-10.69, -1.23, 14.17], [0.0, 0.0, 15.85], [-8.55, -2.47, 17.53], [-10.69, -1.23, 18.39], [-8.55, -2.47, 20.32], [-10.69, -1.23, 21.18], [0.0, 0.0, 22.86], [-8.55, -2.47, 24.54], [-10.69, -1.23, 25.4], [-8.55, -2.47, 27.33], [-10.69, -1.24, 28.13], [-10.68, 3.7, 29.87], [-8.55, -2.46, 31.56], [-0.03, 2.47, 32.21], [-0.0, 4.94, 6.56], [-2.14, 6.18, 7.1], [-2.14, 3.71, 8.88], [-10.69, 1.24, 10.54], [-2.14, 6.17, 11.38], [-10.69, 1.23, 13.31], [-2.14, 6.17, 14.17], [-2.14, 3.7, 15.85], [-10.69, 1.23, 17.53], [-2.14, 6.17, 18.39], [-10.69, 1.23, 20.32], [-2.14, 6.17, 21.18], [-2.14, 3.7, 22.86], [-10.69, 1.23, 24.54], [-2.14, 6.17, 25.4], [-10.69, 1.23, 27.33], [-2.14, 6.17, 28.13], [-2.14, 3.71, 29.85], [-0.0, 4.94, 31.5], [-2.14, 6.16, 32.25], [-0.34, 4.62, 58.23], [-3.61, 4.6, 58.24], [-4.64, 2.75, 56.71], [-1.97, 2.75, 55.86], [-4.64, 4.61, 54.9], [-1.97, 4.61, 54.05], [-3.02, 2.76, 52.54], [-0.94, 2.74, 52.52], [-4.44, 4.63, 49.51], [-2.37, 4.6, 49.5], [-3.41, 2.76, 47.98], [-0.73, 2.75, 47.12], [-3.41, 4.61, 46.17], [-0.73, 4.61, 45.31], [-1.78, 2.76, 43.8], [-5.05, 2.74, 43.78], [-3.21, 4.63, 40.77], [-1.13, 4.6, 40.76], [-2.17, 2.76, 39.25], [-4.82, 2.76, 38.39], [-2.16, 4.6, 37.41], [-4.83, 4.61, 36.6], [-0.47, 2.75, 35.0], [-3.86, 2.73, 34.99], [-5.68, 0.91, 58.23], [-8.95, 0.89, 58.24], [-9.99, -0.95, 56.71], [-7.31, -0.95, 55.86], [-9.99, 0.9, 54.9], [-7.32, 0.9, 54.05], [-8.36, -0.94, 52.54], [-6.29, -0.96, 52.52], [-9.79, 0.93, 49.51], [-7.71, 0.89, 49.5], [-8.75, -0.95, 47.98], [-6.08, -0.95, 47.12], [-8.75, 0.91, 46.17], [-6.08, 0.9, 45.31], [-7.13, -0.94, 43.8], [-10.4, -0.96, 43.78], [-8.56, 0.93, 40.77], [-6.48, 0.89, 40.76], [-7.52, -0.95, 39.25], [-10.2, -0.95, 38.39], [-7.51, 0.91, 37.43], [-10.19, 0.91, 36.6], [-5.86, -0.96, 35.01], [-9.09, -0.92, 35.15], [-0.34, 0.91, 58.23], [-3.61, 0.89, 58.24], [-4.64, -0.95, 56.71], [-1.97, 6.46, 55.86], [-4.64, 0.9, 54.9], [-1.97, 0.9, 54.05], [-3.02, -0.94, 52.54], [-0.94, 6.45, 52.52], [-4.44, 0.93, 49.51], [-2.37, 0.89, 49.5], [-3.41, -0.95, 47.98], [-0.73, 6.46, 47.12], [-3.41, 0.91, 46.17], [-0.73, 0.9, 45.31], [-1.78, 6.47, 43.8], [-5.05, -0.96, 43.78], [-3.21, 0.93, 40.77], [-1.13, 0.89, 40.76], [-2.17, 6.46, 39.25], [-4.85, -0.94, 38.38], [-2.16, 0.91, 37.42], [-4.85, 0.92, 36.6], [-0.54, 6.48, 35.09], [-3.79, -0.93, 35.09], [-5.68, 4.62, 58.23], [-8.95, -2.81, 58.24], [-9.99, 2.75, 56.71], [-7.31, 2.75, 55.86], [-9.99, -2.8, 54.9], [-7.32, 4.61, 54.05], [-8.36, 2.76, 52.54], [-6.29, 2.74, 52.52], [-9.79, -2.78, 49.51], [-7.71, 4.6, 49.5], [-8.75, 2.76, 47.98], [-6.08, 2.75, 47.12], [-8.75, -2.8, 46.17], [-6.08, 4.61, 45.31], [-7.13, 2.76, 43.8], [-10.4, 2.74, 43.78], [-8.56, -2.78, 40.77], [-6.48, 4.6, 40.76], [-7.52, 2.76, 39.25], [-10.17, 2.76, 38.38], [-7.51, 4.61, 37.43], [-10.17, -2.79, 36.6], [-5.94, 2.8, 35.16], [-9.16, 2.73, 35.01]], "relaxed_positions_A": [[-6.42, 1.24, 6.56], [-8.56, 2.47, 7.1], [-8.55, 0.0, 8.88], [-6.42, 1.24, 10.54], [-8.55, 2.47, 11.38], [-6.42, 1.23, 13.31], [-8.55, 2.47, 14.17], [-8.55, 0.0, 15.85], [-6.42, 1.23, 17.53], [-8.55, 2.47, 18.39], [-6.42, 1.23, 20.32], [-8.55, 2.47, 21.18], [-8.55, 0.0, 22.86], [-6.42, 1.23, 24.54], [-8.55, 2.47, 25.4], [-6.42, 1.23, 27.33], [-8.55, 2.47, 28.16], [-8.54, -0.0, 29.86], [-6.41, 1.23, 31.58], [-8.55, 2.46, 32.26], [-2.14, 1.24, 6.56], [-4.28, 2.47, 7.1], [-4.28, 0.0, 8.88], [-2.14, 1.24, 10.54], [-4.28, 2.47, 11.38], [-2.14, 1.23, 13.31], [-4.28, 2.47, 14.17], [-4.28, 0.0, 15.85], [-2.14, 1.23, 17.53], [-4.28, 2.47, 18.39], [-2.14, 1.23, 20.32], [-4.28, 2.47, 21.18], [-4.28, 0.0, 22.86], [-2.14, 1.23, 24.54], [-4.28, 2.47, 25.4], [-2.14, 1.23, 27.33], [-4.28, 2.47, 28.16], [-4.29, -0.01, 29.85], [-2.14, 1.21, 31.53], [-4.25, 2.46, 32.18], [-4.28, 4.94, 6.56], [-6.42, -1.23, 7.1], [-6.42, 3.71, 8.88], [-4.28, 4.94, 10.54], [-6.42, -1.23, 11.38], [-4.28, 4.94, 13.31], [-6.42, -1.23, 14.17], [-6.42, 3.7, 15.85], [-4.28, 4.94, 17.53], [-6.42, -1.23, 18.39], [-4.28, 4.94, 20.32], [-6.42, -1.23, 21.18], [-6.42, 3.7, 22.86], [-4.28, 4.94, 24.54], [-6.42, -1.23, 25.4], [-4.28, 4.94, 27.33], [-6.42, -1.24, 28.16], [-6.43, 3.7, 29.86], [-4.28, 4.94, 31.56], [-6.42, -1.25, 32.26], [-8.56, -2.47, 6.56], [-0.0, 2.47, 7.1], [-10.69, -3.7, 8.88], [-8.55, -2.47, 10.54], [-10.69, -1.23, 11.38], [-8.55, -2.47, 13.31], [-10.69, -1.23, 14.17], [0.0, 0.0, 15.85], [-8.55, -2.47, 17.53], [-10.69, -1.23, 18.39], [-8.55, -2.47, 20.32], [-10.69, -1.23, 21.18], [0.0, 0.0, 22.86], [-8.55, -2.47, 24.54], [-10.69, -1.23, 25.4], [-8.55, -2.47, 27.33], [-10.69, -1.24, 28.17], [-10.69, 3.69, 29.85], [-8.56, -2.48, 31.58], [-0.02, 2.46, 32.17], [-0.0, 4.94, 6.56], [-2.14, 6.18, 7.1], [-2.14, 3.71, 8.88], [-10.69, 1.24, 10.54], [-2.14, 6.17, 11.38], [-10.69, 1.23, 13.31], [-2.14, 6.17, 14.17], [-2.14, 3.7, 15.85], [-10.69, 1.23, 17.53], [-2.14, 6.17, 18.39], [-10.69, 1.23, 20.32], [-2.14, 6.17, 21.18], [-2.14, 3.7, 22.86], [-10.69, 1.23, 24.54], [-2.14, 6.17, 25.4], [-10.69, 1.23, 27.33], [-2.14, 6.17, 28.16], [-2.14, 3.7, 29.84], [0.0, 4.94, 31.56], [-2.14, 6.16, 32.23], [-0.33, 4.63, 58.29], [-3.6, 4.61, 58.3], [-4.64, 2.77, 56.78], [-1.96, 2.77, 55.92], [-4.63, 4.62, 54.97], [-1.97, 4.62, 54.11], [-3.01, 2.78, 52.6], [-0.93, 2.76, 52.58], [-4.44, 4.65, 49.57], [-2.36, 4.61, 49.57], [-3.4, 2.77, 48.05], [-0.73, 2.77, 47.19], [-3.4, 4.63, 46.23], [-0.73, 4.62, 45.37], [-1.77, 2.78, 43.86], [-5.04, 2.76, 43.84], [-3.2, 4.65, 40.83], [-1.13, 4.61, 40.83], [-2.16, 2.77, 39.31], [-4.83, 2.77, 38.46], [-2.16, 4.62, 37.49], [-4.83, 4.63, 36.65], [-0.51, 2.76, 35.09], [-3.82, 2.76, 35.09], [-5.68, 0.93, 58.29], [-8.95, 0.91, 58.3], [-9.98, -0.93, 56.78], [-7.31, -0.94, 55.92], [-9.98, 0.92, 54.97], [-7.31, 0.92, 54.11], [-8.36, -0.92, 52.6], [-6.28, -0.95, 52.58], [-9.79, 0.94, 49.57], [-7.71, 0.91, 49.57], [-8.75, -0.93, 48.05], [-6.07, -0.93, 47.19], [-8.75, 0.92, 46.23], [-6.08, 0.92, 45.37], [-7.12, -0.92, 43.86], [-10.39, -0.95, 43.84], [-8.55, 0.94, 40.83], [-6.47, 0.91, 40.83], [-7.51, -0.93, 39.31], [-10.19, -0.93, 38.46], [-7.51, 0.92, 37.49], [-10.19, 0.92, 36.65], [-5.87, -0.95, 35.09], [-9.11, -0.91, 35.17], [-0.33, 0.93, 58.29], [-3.6, 0.91, 58.3], [-4.64, -0.93, 56.78], [-1.96, 6.47, 55.92], [-4.63, 0.92, 54.97], [-1.97, 0.92, 54.11], [-3.01, -0.92, 52.6], [-0.93, 6.46, 52.58], [-4.44, 0.94, 49.57], [-2.36, 0.91, 49.57], [-3.4, -0.93, 48.05], [-0.73, 6.47, 47.19], [-3.4, 0.92, 46.23], [-0.73, 0.92, 45.37], [-1.77, 6.48, 43.86], [-5.04, -0.95, 43.84], [-3.2, 0.94, 40.83], [-1.13, 0.91, 40.83], [-2.16, 6.48, 39.31], [-4.85, -0.93, 38.46], [-2.16, 0.93, 37.49], [-4.85, 0.93, 36.64], [-0.54, 6.49, 35.13], [-3.78, -0.92, 35.14], [-5.68, 4.63, 58.29], [-8.95, -2.8, 58.3], [-9.98, 2.77, 56.78], [-7.31, 2.77, 55.92], [-9.98, -2.79, 54.97], [-7.31, 4.62, 54.11], [-8.36, 2.78, 52.6], [-6.28, 2.76, 52.58], [-9.79, -2.76, 49.57], [-7.71, 4.61, 49.57], [-8.75, 2.77, 48.05], [-6.07, 2.77, 47.19], [-8.75, -2.78, 46.23], [-6.08, 4.62, 45.37], [-7.12, 2.78, 43.86], [-10.39, 2.76, 43.84], [-8.55, -2.76, 40.83], [-6.47, 4.61, 40.83], [-7.51, 2.77, 39.31], [-10.18, 2.78, 38.46], [-7.51, 4.63, 37.49], [-10.17, -2.77, 36.64], [-5.92, 2.79, 35.17], [-9.15, 2.76, 35.09]], "largest_force_eV_per_A": 0.024}, "notes_on_the_results": {"warnings": ["In the slab of HfS₃, the elements' potentials have shifted from the bulk's by amounts that differ by 0.32 eV, and their mean places its edges.", "In r²SCAN's narrower gaps the two crystals' bands overlap, so charge that passes between them may make the offsets too small."]}, "run_times": ["structure search with the learned potential PET-MAD and D3 (196 atoms): 255 s on 16 vCPUs (AMD EPYC).", "r²SCAN+rVV10 potentials and edges of a bulk crystal in our DFT code, 2 runs (5 to 8 atoms): 6 to 7 s each on 16 vCPUs (AMD EPYC, Intel Xeon).", "HSE06 band edges of a bulk crystal in our DFT code, 2 runs (5 to 8 atoms): 10 to 13 s each on 16 vCPUs (AMD EPYC, Intel Xeon).", "r²SCAN+rVV10 relaxation of a slab in our DFT code, 3 runs (96 to 196 atoms): 102 to 484 s each on 16 vCPUs (AMD EPYC, Intel Xeon).", "r²SCAN+rVV10 single point of a slab in our DFT code, 3 runs (96 to 196 atoms): 80 to 317 s each on 16 vCPUs (AMD EPYC)."]}